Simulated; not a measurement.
{"formula": "Sr3Rh2O6", "space_group": "R-3c", "property": "effective masses", "method": {"name": "r²SCAN without spin–orbit coupling or phonons, as the bare bands' conductivity masses, averaged over each edge's carriers at 300 K", "program": "The DFT code and BoltzTraP2 26.3.1"}, "notes": ["A carrier's mass is the harmonic mean over directions.", "The distance to the next band is the least at one k-point, among the states within 0.1 eV of the edge.", "Coordinates of k are in the reciprocal axes of the conventional cell.", "The remaining notes are on the crystal's structure and ground state.", "In our tests on compounds of Rh, Ir, Pd, Pt or Au with oxygen or a halogen, the gap in r²SCAN was typically 30 to 50% narrower than HSE06's, which may itself be too wide."], "caution": "Some of these results are doubtful; see the notes after them.", "structure": {"cell": {"a": 9.473, "c": 11.416}, "sites": [["Sr", "18e", 0.3671, 0, 0.25], ["Rh", "6a", 0, 0, 0.25], ["Rh", "6b", 0, 0, 0], ["O", "36f", 0.0282, 0.1733, 0.3832]], "relaxed_in": "r²SCAN", "starting_structure": "a guess, made by putting other elements into another crystal's structure, and relaxing or resizing it with learned potentials"}, "values": {"electron_mass_mₑ": 2.4, "electron_masses_by_direction_mₑ": {"in the ab plane": 7.1, "along c": 1.1}, "electron_density_of_states_mass_mₑ": 9.4, "effective_density_of_conduction_states_at_300_K_per_cm3": 7.3e+20, "conduction_bottom_at": "near k = (0, 0.25, 1.17)", "distance_to_the_next_conduction_band_eV": 0.0, "hole_mass_mₑ": 3.4, "hole_masses_by_direction_mₑ": {"in the ab plane": 9.3, "along c": 1.5}, "hole_density_of_states_mass_mₑ": 8.3, "effective_density_of_valence_states_at_300_K_per_cm3": 6e+20, "valence_top_at": "zone-boundary point k = (0.5, 0.5, 0)", "distance_to_the_next_valence_band_eV": 0.0}, "ground_state": {"method": "r²SCAN", "program": "dft", "energy_above_hull_meV_per_atom": 16, "magnetic_order": "none"}, "notes_on_the_results": {"notes": ["The conduction band comes within 0.02 eV of its bottom at the zone-boundary point k = (0.5, 0.5, 0) too.", "The gap of these bands, 1.13 eV, is well under HSE06's with spin–orbit coupling, 2.48, but HSE06 can overstate the gaps of such compounds, so either may be the nearer."], "on_the_method": {"known_error": "We have no test on bands as narrow as its holes', whose masses depend strongly on the functional, and whose real carriers often hop as small polarons."}}, "run_times": {"this_property": ["r²SCAN single point with band energies, 2 runs (22 atoms, 32 k-points): 10 s (bands at 1 k-point) and 19 s (bands at 28 k-points) on 4 vCPUs (AMD EPYC).", "r²SCAN single point with band energies, 5 runs (22 atoms, 32 k-points): from 21 s (bands at 168 k-points) to 40 s (bands at 320 k-points) on 16 vCPUs (AMD EPYC), summing to 2.4 min.", "BoltzTraP2, band interpolation and Boltzmann transport (22 atoms, 10 bands, 561 irreducible k-points): 17 s on 4 vCPUs (AMD EPYC).", "Together these used 41 vCPU-minutes."]}}